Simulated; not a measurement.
{"property": "nucleation of a metal on a surface: a small cluster, flat against heaped", "metal": "Pt", "atoms": 5, "substrate": "bare RuAl(110)", "series": ["Pt clusters on bare RuAl(110), by the number of atoms", "Clusters of 5 atoms on bare RuAl(110), by the metal", "Clusters of 5 Pt atoms, by the substrate"], "slab": "The slab was cut from the bulk crystal, with 4 atomic layers. The lowest 2 are held at the bulk's places. Its cell has 64 atoms. In r²SCAN+rVV10 this slab is slightly lower with weak magnetic moments, which may be an artefact of the functional.", "method": "Plane-wave PAW DFT, with a dipole correction, a 3×3 k-mesh and 0.15 eV of Gaussian smearing, from which the energies are extrapolated to none. PBEsol (cutoff 420 eV) chose the structures. r²SCAN+rVV10 (570 eV) and RPBE (420 eV) relaxed those again wherever they give a value, with no wider search. All are on r²SCAN+rVV10's lattice. In the DFT code each final energy had a search for lower electronic states with collinear spins, which doesn't try every magnetic order. There is no spin–orbit, zero-point or thermal term, and no vibrations were calculated. The free atom is in each method's lowest state, which needn't be the real atom's.", "search": "The learned potentials PET-MAD-S v1.6.0 and PET-OMat-S v1.0.0 (with D3) and a third one relaxed 490 random, grown and altered starts, and any that split or came within 4.3 Å of its periodic image was dropped. PBEsol at 420 eV on a 2×2 k-mesh shifted off Γ began to relax 24 of their low structures, and went on with 3, of which 2 had the full settings. A potential also chose some of the relaxations' steps, but every structure here ends on DFT's own forces (at most 0.06 eV/Å, or 0.08 in the other relaxed methods).", "definitions": "A cluster is heaped if an atom sits on top of others, or stands over 1.2 Å above one and clearly further from the slab, so an upright one counts. Any other is called flat, and can be tilted, puckered or even three-dimensional. Either may be a saddle. One under which a bond of the slab has parted counts apart, as reacted. Reactions, alloying and defects weren't searched for. But for their difference, the energies are of the lower of flat and heaped, and a positive binding is a gain.", "known_errors": "This method missed our own marks against measurements. In r²SCAN+rVV10, dimers' binding on metals had a median error of 47% (0.09 eV; always guessing the measured median gives 34%), too strong in 6 of 14, with the right sign in 10 of 11 changes over 0.1 eV. Lone atoms' binding, nearly all on metals, had a median error of 26% (0.53 eV; always guessing the measured median gives 15%), too strong in 21 of 26, with the right sign in 48 of 62 changes over 0.1 eV. Whether the flat cluster of six is the lower gave the observed wetting in 50 of 59 pairs, and wrongly said 'wets' in 9 and 'does not wet' in 0, while guessing that metals alone are wetted gets 50. No nitride, silica or passivated face was among these. A search of twice the effort from another seed, on 25 random pairs of this sort, ended over 0.1 eV lower for 8 of 129 structures and as much higher for 1 (by at most 1.2 eV, or 11% of that one's binding against free atoms). It found 6 forms that the first hadn't, and missed 3. With a denser mesh (and a metal one layer thicker) or a wider sheet, the binding per atom of 12 clusters of four against free atoms moved by at most 0.09 eV (2%). Heaped less flat moved by at most 0.11 eV (10% of its mean size), but for one case whose new search missed the lowest heap, by 2.0 eV.", "doubts": ["Some of these results are doubtful; see the notes after them."], "energies_eV": {"heaped less flat, for the whole cluster (positive if flat is lower)": {"PBEsol": 1.21, "r²SCAN+rVV10": 1.48, "RPBE": 1.17}, "binding per atom, against lone adatoms": {"PBEsol": 0.26, "r²SCAN+rVV10": 0.21, "RPBE": 0.11}, "binding of the last atom, against a lone adatom": {"PBEsol": 0.48, "r²SCAN+rVV10": 0.46, "RPBE": 0.32}, "energy per atom over the bulk metal": {"PBEsol": 0.07, "r²SCAN+rVV10": 0.06, "RPBE": -0.14}, "binding per atom, against free atoms": {"PBEsol": 6.34, "r²SCAN+rVV10": 6.05, "RPBE": 4.97}, "binding against two clusters, of 3 and 2 atoms": {"PBEsol": 0.5, "r²SCAN+rVV10": 0.57, "RPBE": 0.23}}, "agreement_on_the_sign": {"heaped less flat, for the whole cluster (positive if flat is lower)": "all 3 methods agree", "binding per atom, against lone adatoms": "all 3 methods agree"}, "structures_in_PBEsol": {"surface_cell_ang": [[11.91, 0.0], [-5.95, 8.42]], "flat": {"shape": "planar", "raised_atoms": 0, "distances_between_neighbours_ang": [2.63, 2.63, 2.63, 2.63, 3.08, 3.08], "each_atom's_nearest_in_the_slab_ang": ["Al 2.41, Al 2.44, Ru 2.68, Ru 2.76", "Al 2.41, Al 2.44, Ru 2.69, Ru 2.76", "Al 2.41, Al 2.44, Ru 2.68, Ru 2.76", "Ru 2.63, Ru 2.63, Al 2.80, Al 2.80", "Al 2.41, Al 2.44, Ru 2.69, Ru 2.76"], "heights_over_the_clean_slab's_highest_atom_but_H_ang": [1.8, 1.8, 1.8, 1.98, 1.8], "largest_move_of_a_slab_atom_but_H_ang": 0.33, "bader_charge_e": -4.07, "atoms'_Hirshfeld_moments_muB": [0.0, 0.0, 0.0, 0.0, 0.0], "moment_of_the_cell_muB": 0.0, "work_function_eV": 4.96, "binding_within_the_cluster_lifted_off_and_frozen_eV": 13.31, "binding_of_that_frozen_cluster_to_the_slab_eV": 18.39, "distance_to_its_periodic_image_ang": 5.1, "atoms_from_its_middle_ang": ["Pt 1.54 -2.13 -0.04", "Pt -1.54 -2.13 -0.03", "Pt -1.54 2.13 -0.04", "Pt 0.00 0.00 0.14", "Pt 1.54 2.13 -0.03"], "nearest_slab_atoms_ang": ["Al -3.12 2.23 -1.85", "Al 3.12 2.23 -1.85", "Al 3.12 -2.23 -1.85", "Al -3.12 -2.23 -1.85", "Al 0.00 -1.91 -1.91", "Al 0.00 1.91 -1.91", "Ru 1.81 0.00 -1.77", "Ru -1.81 0.00 -1.77", "Ru -1.34 4.15 -1.79", "Ru 1.34 -4.15 -1.79", "Ru -1.35 -4.15 -1.79", "Ru 1.35 4.15 -1.79"]}, "heaped": {"shape": "three-dimensional", "raised_atoms": 1, "distances_between_neighbours_ang": [2.64, 2.64, 2.64, 2.64, 2.69, 2.69, 2.79, 2.79], "each_atom's_nearest_in_the_slab_ang": ["Al 2.43, Ru 2.56, Ru 2.57", "Al 4.10", "Al 2.43, Ru 2.56, Ru 2.57", "Al 2.43, Ru 2.56, Ru 2.57", "Al 2.43, Ru 2.56, Ru 2.57"], "heights_over_the_clean_slab's_highest_atom_but_H_ang": [1.89, 3.69, 1.89, 1.89, 1.89], "largest_move_of_a_slab_atom_but_H_ang": 0.15, "bader_charge_e": -2.3, "atoms'_Hirshfeld_moments_muB": [0.0, 0.0, 0.0, 0.0, 0.0], "moment_of_the_cell_muB": 0.0, "work_function_eV": 4.99, "binding_within_the_cluster_lifted_off_and_frozen_eV": 15.82, "binding_of_that_frozen_cluster_to_the_slab_eV": 14.67, "distance_to_its_periodic_image_ang": 6.5, "atoms_from_its_middle_ang": ["Pt -1.39 1.35 -0.36", "Pt 0.00 0.00 1.44", "Pt 1.40 1.35 -0.36", "Pt 1.39 -1.35 -0.36", "Pt -1.40 -1.35 -0.36"], "nearest_slab_atoms_ang": ["Al 1.51 0.00 -2.37", "Al -1.51 0.00 -2.37", "Ru 0.00 2.25 -2.30", "Ru 0.00 -2.25 -2.30", "Ru 3.00 2.13 -2.21", "Ru -3.00 -2.13 -2.21", "Ru -3.00 2.13 -2.21", "Ru 3.00 -2.13 -2.21"]}}, "lone_adatom": {"binding_against_the_free_atom_eV": {"PBEsol": 6.08, "r²SCAN+rVV10": 5.84, "RPBE": 4.86}, "in_PBEsol": {"each_atom's_nearest_in_the_slab_ang": ["Al 2.39, Al 2.39, Ru 2.65, Ru 2.65"], "heights_over_the_clean_slab's_highest_atom_but_H_ang": [1.72], "largest_move_of_a_slab_atom_but_H_ang": 0.16, "bader_charge_e": -1.08, "atoms'_Hirshfeld_moments_muB": [0.0], "moment_of_the_cell_muB": 0.0, "work_function_eV": 4.68}}, "free_atom's_unpaired_electrons": {"PBEsol": 2.0, "r²SCAN+rVV10": 2.0, "RPBE": 2.0}, "bulk_metal_cohesive_energy_eV": {"PBEsol": 6.41, "r²SCAN+rVV10": 6.11, "RPBE": 4.83}, "clean_slab_in_PBEsol": {"work_function_eV": 4.78}, "other_runs": "Those of the lone adatom, the clean slab and the other references are in this pair's record of two atoms, and each smaller cluster's in its own.", "notes_on_the_results": {"doubts": ["With 4 and 5 Pt a learned potential gave a lower structure that came too near its periodic image, such as an endless chain, so a larger cell may hold a lower and longer shape.", "The program questioned the state or energy of the heaped cluster of 4 in r²SCAN+rVV10 (unconfirmed_state), the free atom in PBEsol (fractionally_occupied_shell) and the clean slab in r²SCAN+rVV10 (lower_energy_magnetic_state).", "The clean slab is magnetic in r²SCAN+rVV10, which may be an artefact, and the energies there include whatever of that magnetism the metal quenches."]}, "run_times": ["relaxations with a learned potential, and not DFT, 5 runs (69 atoms): 1 to 22 s each on one shared H100.", "search for a cluster's structures on the learned potential PET-MAD-S v1.6.0 (69 atoms): 405 s on 8 vCPUs (AMD EPYC).", "search for a cluster's structures on the learned potential PET-OMat-S v1.0.0 (69 atoms): 413 s on 8 vCPUs (AMD EPYC).", "PBEsol points of a first look at a cluster, in the DFT code, 10 runs (69 atoms): 9 to 13 s each on one H100.", "PBEsol points of a first look at a cluster (first steps chosen on PET-MAD-S v1.6.0, corrected to them), in the DFT code, 8 runs (69 atoms): 16 to 24 s each on one H100.", "PBEsol points of a first look at a cluster (first steps chosen on PET-OMat-S v1.0.0, corrected to them), in the DFT code, 6 runs (69 atoms): 14 to 18 s each on one H100.", "PBEsol points that relax a cluster (first steps chosen on PET-MAD-S v1.6.0, corrected to them), in the DFT code (69 atoms): 19 s on one H100.", "PBEsol points that relax a cluster, with the search for lower states (first steps chosen on PET-MAD-S v1.6.0, corrected to them), in the DFT code, 2 runs (69 atoms): 26 to 45 s each on one H100.", "r²SCAN+rVV10 points that relax a cluster, with the search for lower states (first steps chosen on PET-MAD-S v1.6.0, corrected to them), in the DFT code, 2 runs (69 atoms): 47 to 60 s each on one H100.", "RPBE points that relax a cluster, with the search for lower states (first steps chosen on PET-MAD-S v1.6.0, corrected to them), in the DFT code, 2 runs (69 atoms): 27 to 30 s each on one H100.", "PBEsol single points of a cluster lifted off its slab, with the search for lower states, in the DFT code, 2 runs (5 atoms): 11 to 12 s each on one H100."]}